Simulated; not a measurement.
{"series": "Paramagnetic pairs with N on a site of O in bixbyite Y₂O₃, at the charge 0", "what_changes": "its partner (a small v is a vacancy)", "about": "These values are gathered from the members' own records, and the series may have further members that aren't given here. A pair of members is compared in the methods that have both. The methods disagree on it if two put it in opposite orders, each by more than any stated margin, and it's otherwise too close to tell if one is within that margin. Signs are counted likewise. A percentage is null where the mean size is within the margin. Agreement between methods doesn't show that they're right.", "quantities": [{"quantity": "the principal hyperfine coupling of ¹⁷O, for the shell and along the axis where it's largest in HSE06, in MHz", "methods_and_checks": ["These are calculated by DFT in VASP, in HSE06, a dielectric-dependent PBE0, r²SCAN and PBEsol, all at HSE06's static structure, with no spin–orbit coupling. Even in the hybrids, a small isotropic part can be off by tens of per cent or more for that reason, as each record's tests on radicals show. Each cell has one k-point. For the same spin density a coupling goes as 1/S. Against measured couplings, HSE06's median error in size was 7% for nuclei other than transition-metal guests' own, which passed our check, and 39% for those, which missed it: d³ and d⁵ ions were too small, and the d⁷ and d⁸ ions of Co, Ni and Cu too large."], "members": [{"member": "Al_Y, S = 1/2", "note": "on site 2 of Y's 2 kinds (6 O at a mean 2.28 Å in the crystal)", "HSE06": -28.1, "DD-PBE0": -27.7, "r²SCAN": -33.3, "PBEsol": -33.4}, {"member": "v_O, S = 1/2", "HSE06": -19.2, "DD-PBE0": -19.5, "r²SCAN": -22.1, "PBEsol": -18.5}, {"member": "v_Y, S = 1", "note": "on site 2 of Y's 2 kinds (6 O at a mean 2.28 Å in the crystal)", "HSE06": -51.7, "DD-PBE0": -52.4, "PBEsol": -34.3}]}, {"quantity": "the principal hyperfine coupling of ⁸⁹Y, for the shell and along the axis where it's largest in HSE06, in MHz", "methods_and_checks": ["These are calculated by DFT in VASP, in HSE06, a dielectric-dependent PBE0, r²SCAN and PBEsol, all at HSE06's static structure, with no spin–orbit coupling. Even in the hybrids, a small isotropic part can be off by tens of per cent or more for that reason, as each record's tests on radicals show. Each cell has one k-point. For the same spin density a coupling goes as 1/S. Against measured couplings, HSE06's median error in size was 7% for nuclei other than transition-metal guests' own, which passed our check, and 39% for those, which missed it: d³ and d⁵ ions were too small, and the d⁷ and d⁸ ions of Co, Ni and Cu too large."], "members": [{"member": "Al_Y, S = 1/2", "note": "on site 2 of Y's 2 kinds (6 O at a mean 2.28 Å in the crystal)", "HSE06": -20.0, "DD-PBE0": -20.3, "r²SCAN": -19.7, "PBEsol": -14.6}, {"member": "v_O, S = 1/2", "HSE06": -84.7, "DD-PBE0": -85.0, "r²SCAN": -90.8, "PBEsol": -85.2}, {"member": "v_Y, S = 1", "note": "on site 2 of Y's 2 kinds (6 O at a mean 2.28 Å in the crystal)", "HSE06": -7.91, "DD-PBE0": -7.88, "r²SCAN": -8.35, "PBEsol": -8.85}], "agreement": {"margin": 1.0, "all methods": {"on_each_member's_sign": {"agree": 3, "disagree": 0}, "on_each_pair's_order": {"agree": 3, "disagree": 0}}, "DD-PBE0 against HSE06": {"on_each_member's_sign": {"agree": 3, "disagree": 0}, "on_each_pair's_order": {"agree": 3, "disagree": 0}, "mean_difference": -0.19, "mean_absolute_difference_as_percent_of_the_mean_size": 0.6, "mean_absolute_difference_in_changes_between_members_as_percent_of_their_mean_size": 0.4}, "r²SCAN against HSE06": {"on_each_member's_sign": {"agree": 3, "disagree": 0}, "on_each_pair's_order": {"agree": 3, "disagree": 0}, "mean_difference": -2.08, "mean_absolute_difference_as_percent_of_the_mean_size": 6.1, "mean_absolute_difference_in_changes_between_members_as_percent_of_their_mean_size": 8.3}, "PBEsol against HSE06": {"on_each_member's_sign": {"agree": 3, "disagree": 0}, "on_each_pair's_order": {"agree": 3, "disagree": 0}, "mean_difference": 1.32, "mean_absolute_difference_as_percent_of_the_mean_size": 6.1, "mean_absolute_difference_in_changes_between_members_as_percent_of_their_mean_size": 8.3}}}]}